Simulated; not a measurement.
{"property": "segregation of a dopant, solute or vacancy to a planar fault", "host": "ZnTe", "host_structure": "zinc-blende", "fault": "coherent twin boundary on (1 1 1)", "guest": "Mn on a site of Zn, neutral", "series": ["Guests on sites of Zn at the coherent twin boundary on (1 1 1) in zinc-blende ZnTe"], "definition": "A segregation energy is that of the cell with the guest at a site, less that with it at the reference, 8.4 Å from the fault's middle. A negative one means that the fault binds the guest. The twin is a rotated one, which keeps the crystal's polarity. The record is for this charge alone, which needn't be the stable one.", "method": "r²SCAN, with plane waves and PAW, in a fixed periodic cell of 240 sites, in which the faults lie 18 Å apart and the guest 15.0 Å from its images. The learned potential PET-MAD, which knows no charge, relaxed 20 starts, with the guest or its neighbours pushed off each site. r²SCAN relaxed every atom, from each ideal site, shaken and without symmetry. The plane waves faded out smoothly about a cutoff of 480 eV, with Gaussian smearing of 0.01 eV, and energies are taken to zero width. The k-mesh was 2×2×1, shifted off Γ. The DFT code's search for lower electronic states ran on each final structure, and included magnetic ones. HSE06 and PBEsol repeated the main sites as single points on r²SCAN's structures, at 360 and 360 eV. The structures were scaled by 0.992 for PBEsol, which brings the pure host to that functional's own volume. There is no spin–orbit coupling, and no vibration or temperature. Neighbours are listed out to 3.23 Å, or to 1.22 times the nearest one's distance if that is more.", "known_errors": "No segregation energy has been checked against a measurement. Wider or longer cells moved ten guests' energies by 0.003 eV (3%) on average, and at most by 0.019. A search with about three times the starts, and harder shakes, changed one of 32 cases drawn at random by over 0.01 eV: an interstitial H, by 0.08. None of those guests had a lone pair.", "segregation_energy_on_the_site_nearest_the_fault's_middle_eV": {"r2SCAN": -0.012, "HSE06": -0.011, "PBEsol": -0.011}, "agreement": "The methods agree on the sign. They span 0.001, or 9% of their mean size.", "sites": [{"height_ang": -1.33, "segregation_energy_eV": {"r2SCAN": -0.012, "HSE06": -0.011, "PBEsol": -0.011}, "r2SCAN": {"without_the_guest": {"stacking": "hexagonal", "neighbours_ang": "3 Te at 2.649, 1 Te at 2.657", "bader_charge_e": 0.61}, "neighbours_ang": "4 Te at 2.714", "move_off_the_site_ang": 0.01, "bader_charge_e": 0.97, "moment_muB": 4.52, "gap_on_a_mesh_that_misses_the_band_edges_eV": 2.22}}, {"height_ang": 2.22, "segregation_energy_eV": {"r2SCAN": -0.007, "HSE06": -0.009, "PBEsol": -0.005}, "r2SCAN": {"without_the_guest": {"stacking": "cubic", "neighbours_ang": "4 Te at 2.648", "bader_charge_e": 0.61}, "neighbours_ang": "4 Te at 2.713", "move_off_the_site_ang": 0.01, "bader_charge_e": 0.97, "moment_muB": 4.52, "gap_on_a_mesh_that_misses_the_band_edges_eV": 2.18}}, {"height_ang": -4.86, "segregation_energy_eV": {"r2SCAN": -0.001}, "r2SCAN": {"without_the_guest": {"stacking": "cubic", "neighbours_ang": "4 Te at 2.648", "bader_charge_e": 0.61}, "neighbours_ang": "4 Te at 2.711", "move_off_the_site_ang": 0.0, "bader_charge_e": 0.97, "moment_muB": 4.51, "gap_on_a_mesh_that_misses_the_band_edges_eV": 2.21}}, {"height_ang": 5.74, "segregation_energy_eV": {"r2SCAN": 0.001}, "r2SCAN": {"without_the_guest": {"stacking": "cubic", "neighbours_ang": "4 Te at 2.648", "bader_charge_e": 0.61}, "neighbours_ang": "4 Te at 2.711", "move_off_the_site_ang": 0.0, "bader_charge_e": 0.97, "moment_muB": 4.52, "gap_on_a_mesh_that_misses_the_band_edges_eV": 2.2}}, {"height_ang": -8.39, "role": "the reference", "stands_at_eV": 0.0, "r2SCAN": {"without_the_guest": {"stacking": "cubic", "neighbours_ang": "4 Te at 2.648", "bader_charge_e": 0.61}, "neighbours_ang": "4 Te at 2.711", "move_off_the_site_ang": 0.0, "bader_charge_e": 0.97, "moment_muB": 4.51, "gap_on_a_mesh_that_misses_the_band_edges_eV": 2.2}}], "change_in_the_fault's_energy_for_each_percent_of_those_sites_mJ_per_m2": {"about": "It's an estimate for dilute guests spread at random, with no segregation. One part sums the energies on the 3 atomic planes of Zn nearest the fault, and is uncertain by about 0.1, from the reference alone. The other is from the fault's own stress, as each per cent changes the lattice by +0.035%, taken as alike along all axes.", "r2SCAN": -0.1, "its_parts": {"from_the_sites": -0.2, "from_the_lattice": 0.1}}, "relaxation_volume_at_the_reference_from_the_cell's_pressure_r2SCAN_ang3": 6.1, "clean_fault_r2SCAN": {"energy_mJ_per_m2": 10.8, "expansion_along_the_normal_ang": 0.017, "volume_for_each_site_ang3": 28.6}, "perfect_crystal_r2SCAN": {"space_group": "F-43m (216)", "unstrained_cell_to_which_the_indices_refer": {"a_ang": 6.114, "b_ang": 6.114, "c_ang": 6.114, "alpha": 90.0, "beta": 90.0, "gamma": 90.0}, "bulk_modulus_at_fixed_shape_and_sites_GPa": 50, "unstrained_gap_eV": 1.8}, "structures_r2SCAN": {"about": "The atoms are those nearest the guest, in Å from it, with z along the fault's normal.", "cell_ang": [[12.97, -7.488, 0.0], [0.0, 14.977, 0.0], [0.0, 0.0, 35.335]], "at_a_height_of_-1.33_ang": ["Mn 0.000 0.000 0.000", "Te 2.211 1.277 -0.918", "Te 0.000 -2.553 -0.918", "Te -2.211 1.277 -0.918", "Te 0.000 0.000 2.716", "Zn 2.175 3.760 -0.008", "Zn 4.344 0.004 -0.008", "Zn 2.169 -3.764 -0.009", "Zn -2.169 -3.764 -0.008", "Zn -4.345 0.004 -0.008", "Zn -2.176 3.761 -0.008", "Zn 2.173 1.255 3.558", "Zn 0.000 -2.509 3.558", "Zn -2.173 1.254 3.558", "Zn 2.174 1.255 -3.562", "Zn 0.000 -2.511 -3.562", "Zn -2.174 1.255 -3.562"], "at_the_reference": ["Mn 0.000 0.000 0.000", "Te -0.001 -0.001 2.710", "Te 2.211 1.278 -0.908", "Te -0.001 -2.554 -0.908", "Te -2.212 1.277 -0.907", "Zn 4.342 0.002 -0.003", "Zn 2.169 -3.763 -0.004", "Zn 2.173 3.761 -0.003", "Zn -2.171 -3.763 -0.003", "Zn -4.345 0.002 -0.005", "Zn -0.002 2.507 3.548", "Zn -2.174 -1.254 3.549", "Zn 2.171 -1.255 3.550", "Zn -2.176 3.763 -0.005", "Zn -2.175 1.255 -3.551", "Zn -0.001 -2.511 -3.553", "Zn 2.173 1.256 -3.553"]}, "run_times": ["r²SCAN relaxation of the perfect crystal, in the DFT code (2 atoms): 9 s on 8 vCPUs (AMD EPYC).", "r²SCAN relaxation of a fault, with single points of it and of the perfect crystal, in the DFT code (20 atoms): 104 s on 16 vCPUs (Intel Xeon).", "a search of a guest's sites and forms on the learned potential PET-MAD (240 atoms): 157 s on 16 vCPUs (AMD EPYC).", "r²SCAN runs of the wide cell without a guest, in the DFT code, 2 runs (240 atoms): 100 to 395 s each on 16 vCPUs (AMD EPYC).", "r²SCAN relaxation and single point of a guest at one site, in the DFT code, 5 runs (240 atoms): 69 to 82 s each on one H100.", "HSE06 single points on r²SCAN's structures, in the DFT code (240 atoms): 310 s on one H100.", "PBEsol search for the perfect crystal's volume, in the DFT code (2 atoms): 5 s on 8 vCPUs (AMD EPYC).", "PBEsol single points on r²SCAN's structures, in the DFT code, 3 runs (240 atoms): 565 to 626 s each on 16 vCPUs (AMD EPYC, Intel Xeon)."]}